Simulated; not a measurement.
{"material": "R-3 CrGeTe₃(0001) on I4/mcm TlSe(110)", "family": "junctions of semiconductors and insulators", "design": {"substrate": "TlSe", "film": "CrGeTe3", "fit": 1}, "method": "One abrupt interface between two stoichiometric slabs in vacuum, at 0 K, with the film strained to the substrate. Indices are on the axes of each space group's standard setting. Each crystal was relaxed beforehand in r²SCAN+rVV10 in VASP. The learned potential PET-MAD ranked its faces and endings, and with D3 chose the arrangement, and but for magnetic metals and some other magnets set the film's thinning and inner displacements and each slab's far face, which DFT holds as they are. r²SCAN+rVV10 in our DFT code (PAW, 480 eV, dipole correction) relaxed up to 6 Å on each side of the interface, and the same atoms of each slab alone, for up to three pairs of endings. The values are those of the pair with the highest work of separation less the cost of its two cuts, which is the potential's less what the bare slabs gain in DFT. Band edges are those of the unstrained bulk crystals in HSE06, plus any spin–orbit shift, lined up by the atoms' potentials in each slab's middle, and followed to the interface along any field there. The spin–orbit shifts of TlSe and CrGeTe₃ are HSE06's own, on that build. They're how far the whole zone's edges move, against the mean potential, when the coupling is turned on.", "check_against_measurements": {"summary": "The valence offsets were compared with published measurements on 103 pairs, whatever face was measured, and the conduction offsets on 40, many of them derived from measured gaps. They were 0.91 and 0.93 eV off (root mean square). Half of the valence offsets were within 0.38 eV, but 19 missed by over 1 eV, and the worst by 3.9 eV. Sorted afterwards, those with a face that is said to be made neutral by a partly filled plane, or with a warning of a field, did no better than predicting no change, and those with a gap of over 6 eV were about 1.2 eV off. The work and the dipole are unchecked. About a fifth of the library was added after this comparison: most of its magnets, ordered alloys and semimetals, every crystal of over 24 atoms, and those with Pr, Nd or a noble gas.", "properties": {"valence offset": {"bar": "missed, with a mean error in a change of 0.92 eV, against a bar of 0.35 and 1.76 for predicting no change", "least_change_taken_as_resolved": "0.95 eV"}, "conduction offset": {"bar": "missed, with a mean error in a change of 0.70 eV, against a bar of 0.35 and 1.42 for predicting no change", "least_change_taken_as_resolved": "0.95 eV"}}}, "known_limit": "Our DFT code often warns that a k-mesh, which is shifted off Γ, lacks the crystal's symmetry. For 107 bulk crystals with that warning, the HSE06 gaps were within 0.1 eV of VASP's. Its effect on the slabs is untested.", "warnings": ["HSE06 can miss a magnet's gap by over 1 eV. It makes those of iron(III)'s and chromium(III)'s oxides too wide, and those of manganese(II)'s compounds too narrow.", "Nothing tests how far the two crystals would react in time, or whether this interface could be grown. Other faces, endings or oxygen contents can give very different values."], "caution": "Some of these results are doubtful; see the notes after them.", "substrate": {"formula": "TlSe", "space_group": "I4/mcm", "lattice_lengths_A": [8.043, 8.043, 7.039], "face": "(110)", "cells_in_the_ending": 1, "outer_planes_before_relaxing": "Tl, Se at 0.8 Å, Tl₂Se₂ at 2.8 Å (the cut goes through a plane of Tl₂, and leaves it partly filled, with Tl)", "on_the_relaxed_bare_face": "each element's outermost atom lies at a depth of 0.0 Å for Tl and 0.5 Å for Se", "hse06_gap_eV": 0.48, "r2scan_rvv10_gap_without_spin_orbit_coupling_eV": 0.17, "spin_orbit_coupling_included": true, "bare_ionisation_energy_eV": 4.44, "bare_electron_affinity_eV": 3.96}, "film": {"formula": "CrGeTe3", "space_group": "R-3", "lattice_lengths_A": [6.875, 6.875, 20.793], "face": "(0001)", "cells_in_the_ending": 1, "outer_planes_before_relaxing": "Te₃, Ge at 0.5 Å, Cr₂ at 1.7 Å, Ge at 2.9 Å", "on_the_relaxed_bare_face": "each element's outermost atom lies at a depth of 0.0 Å for Te, 0.6 Å for Ge and 1.7 Å for Cr", "note": "The lattice lengths are the unstrained crystal's, and the bare levels the strained film's.", "hse06_gap_eV": 0.55, "r2scan_rvv10_gap_without_spin_orbit_coupling_eV": 0.65, "spin_orbit_coupling_included": true, "bare_ionisation_energy_eV": 5.08, "bare_electron_affinity_eV": 4.52}, "fit": "1 cell of CrGeTe₃(0001) on 1 of TlSe(110), with [2-1-10] along [1-1-1], in 40.0 Å² and 72 atoms; the film is strained by +2.4% and −4.5% in the plane and +1.2% along its normal", "values": {"valence_offset_eV": -0.47, "conduction_offset_eV": -0.39, "work_of_separation_J_per_m2": 0.24, "shortest_distance_across_A": 3.76, "interface_dipole_eV": 0.17, "alignment": "staggered (type II), with the lower conduction edge in CrGeTe₃ and the higher valence edge in TlSe"}, "standard_errors": {"valence_offset_eV": 0.2, "conduction_offset_eV": 0.2, "interface_dipole_eV": 0.2}, "definitions": {"valence_offset_eV": "The film's valence edge less the substrate's.", "conduction_offset_eV": "The film's conduction edge less the substrate's.", "work_of_separation_J_per_m2": "The energy to part the interface into two relaxed slabs, with the film still strained.", "shortest_distance_across_A": "The shortest distance between an atom of the substrate and one of the film.", "interface_dipole_eV": "How far joining raises the film's levels against the substrate's, from where a common vacuum level puts them.", "standard_errors": "Rough allowances for tied endings, a field in a slab, charge in r²SCAN's bands or a semimetal's gap on the k-mesh. They aren't statistical, and leave out the method's own error."}, "search": ["the learned potential PET-MAD, with D3's dispersion, relaxed 32 placings, and has a work of separation of 0.24 J/m² for this one", "TlSe ends, before relaxing and in one cell of its face, in Tl, Se at 0.8 Å, Tl₂Se₂ at 2.8 Å (the cut goes through a plane of Tl₂, and leaves it partly filled, with Tl)", "CrGeTe₃ ends, before relaxing and in one cell of its face, in Te₃, Ge at 0.5 Å, Cr₂ at 1.7 Å, Ge at 2.9 Å", "the potential has no spin, and was given Al in place of Cr", "in the search, magnetic CrGeTe₃ kept its bulk's structure throughout"], "other_endings": [], "bonding": "shortest distance across 3.76 Å (Te–Tl, the film's atom first); contacts within 1.17 times their covalent radii and 0.7 Å of both atoms' shortest: none", "magnetism": ["bulk CrGeTe₃ is ferromagnetic, with 3.3 µB on Cr and 3.0 µB for each formula unit, which came lowest from 8 collinear starts in VASP's r²SCAN before it was relaxed, though another nearly ties with it; longer and non-collinear orders weren't tried, and the real crystal's may differ", "in our DFT code's spheres, which differ from VASP's, its magnetic atoms nearest the interface have 3.2 µB on Cr, against 3.2 µB on Cr at the bare face; inside the slab they have 3.2 µB on Cr", "CrGeTe₃'s spin–orbit shifts are for one arbitrary direction of its spins", "with spins started as in the bulk, the joined cell has 24.0 µB, and its parts 24.0"], "moments_of_the_structures_atoms_bohr_magnetons": [0.0, -0.0, -0.0, -0.0, 0.0, 0.0, 0.0, 0.0, 0.0, -0.0, -0.0, -0.0, -0.0, -0.0, 0.0, -0.0, -0.0, -0.0, -0.0, -0.0, -0.0, -0.0, -0.0, -0.0, -0.0, -0.0, -0.0, -0.0, -0.0, -0.0, -0.0, -0.0, -0.1, -0.08, -0.08, 0.03, 3.17, 3.16, 0.03, -0.1, -0.08, -0.08, -0.1, -0.08, -0.08, 0.03, 3.17, 3.17, 0.03, -0.1, -0.08, -0.08, -0.1, -0.08, -0.08, 0.03, 3.17, 3.17, 0.03, -0.1, -0.08, -0.08, -0.09, -0.09, -0.09, 0.03, 3.18, 3.17, 0.03, -0.09, -0.09, -0.09], "structure": {"cell_A": [[6.688, 0.0, 0.0], [-2.984, 5.985, 0.0], [0.0, 0.0, 64.0]], "symbols": "Tl Se Tl Tl Se Se Se Tl Tl Se Tl Tl Se Se Se Tl Tl Se Tl Tl Se Se Se Tl Tl Se Tl Tl Se Se Se Tl Te Te Te Ge Cr Cr Ge Te Te Te Te Te Te Ge Cr Cr Ge Te Te Te Te Te Te Ge Cr Cr Ge Te Te Te Te Te Te Ge Cr Cr Ge Te Te Te", "substrate_atoms": 32, "positions_from_the_learned_potential_A": [[2.74, 4.39, 7.06], [4.29, 1.48, 7.53], [3.2, 0.11, 9.54], [-1.36, 2.88, 9.55], [-2.36, 5.43, 9.59], [1.21, 3.54, 9.63], [4.26, 1.49, 11.61], [0.93, 1.5, 12.47], [2.78, 4.49, 12.47], [-0.57, 4.49, 13.26], [-1.49, 2.99, 15.31], [3.34, 0.0, 15.31], [2.53, 2.57, 15.31], [6.01, 0.42, 15.31], [-0.57, 4.49, 17.35], [2.78, 4.49, 18.15], [0.93, 1.5, 18.15], [4.27, 1.5, 18.95], [3.34, 0.0, 21.0], [-1.49, 2.99, 21.0], [-2.3, 5.56, 21.0], [1.17, 3.41, 21.0], [4.27, 1.5, 23.04], [0.95, 1.56, 23.91], [2.81, 4.53, 23.82], [-0.58, 4.5, 24.7], [5.06, 3.11, 26.77], [0.47, 5.9, 26.75], [2.49, 2.46, 26.74], [6.03, 0.54, 26.63], [-0.52, 4.49, 28.78], [0.83, 1.31, 29.29], [5.35, 1.4, 56.94], [2.07, 2.97, 56.94], [-1.48, 5.2, 56.94], [0.99, 5.18, 56.4], [4.21, 3.19, 55.22], [0.75, 1.19, 55.17], [0.99, 5.18, 53.99], [-0.4, 2.99, 53.45], [2.89, 1.42, 53.45], [3.45, 5.16, 53.45], [-1.09, 5.39, 49.93], [5.29, 0.97, 49.93], [1.74, 3.21, 49.93], [4.21, 3.19, 49.39], [0.75, 1.19, 48.21], [0.99, 5.18, 48.16], [4.21, 3.19, 46.98], [2.83, 0.99, 46.44], [3.13, 5.41, 46.44], [-0.01, 3.17, 46.44], [2.13, 3.39, 42.92], [-1.15, 4.96, 42.92], [4.97, 1.21, 42.92], [0.75, 1.19, 42.38], [0.99, 5.18, 41.2], [4.21, 3.19, 41.15], [0.75, 1.19, 39.97], [3.07, 4.98, 39.43], [-0.34, 3.41, 39.43], [3.21, 1.17, 39.43], [5.35, 1.4, 35.91], [2.07, 2.97, 35.91], [-1.48, 5.2, 35.91], [0.99, 5.18, 35.37], [4.21, 3.19, 34.19], [0.75, 1.19, 34.14], [0.99, 5.18, 32.96], [-0.4, 2.99, 32.42], [2.89, 1.42, 32.42], [3.45, 5.16, 32.42]], "relaxed_positions_A": [[2.74, 4.39, 7.06], [4.29, 1.48, 7.53], [3.2, 0.11, 9.54], [-1.36, 2.88, 9.55], [-2.36, 5.43, 9.59], [1.21, 3.54, 9.63], [4.26, 1.49, 11.61], [0.93, 1.5, 12.47], [2.78, 4.49, 12.47], [-0.57, 4.49, 13.26], [-1.49, 2.99, 15.31], [3.34, 0.0, 15.31], [2.53, 2.57, 15.31], [6.01, 0.42, 15.31], [-0.57, 4.49, 17.35], [2.78, 4.49, 18.15], [0.93, 1.5, 18.15], [4.27, 1.5, 18.95], [3.34, 0.0, 21.0], [-1.49, 2.99, 21.0], [-2.3, 5.56, 21.0], [1.17, 3.41, 21.0], [4.27, 1.5, 23.04], [0.95, 1.56, 23.9], [2.8, 4.53, 23.82], [-0.59, 4.49, 24.69], [5.08, 3.1, 26.77], [0.46, 5.91, 26.74], [2.49, 2.48, 26.77], [6.03, 0.53, 26.66], [-0.52, 4.5, 28.79], [0.85, 1.31, 29.24], [5.33, 1.35, 56.92], [2.05, 2.92, 56.92], [-1.5, 5.15, 56.92], [0.96, 5.13, 56.38], [4.19, 3.14, 55.2], [0.72, 1.14, 55.15], [0.96, 5.13, 53.97], [-0.42, 2.94, 53.43], [2.86, 1.37, 53.43], [3.43, 5.11, 53.43], [-1.12, 5.34, 49.91], [5.27, 0.92, 49.91], [1.72, 3.16, 49.91], [4.19, 3.14, 49.37], [0.72, 1.14, 48.19], [0.96, 5.13, 48.14], [4.19, 3.14, 46.96], [2.8, 0.94, 46.42], [3.1, 5.36, 46.42], [-0.04, 3.12, 46.42], [2.11, 3.34, 42.9], [-1.18, 4.91, 42.9], [4.94, 1.16, 42.9], [0.72, 1.14, 42.36], [0.96, 5.13, 41.18], [4.19, 3.14, 41.13], [0.72, 1.14, 39.95], [3.04, 4.93, 39.41], [-0.36, 3.36, 39.41], [3.19, 1.12, 39.41], [5.32, 1.36, 35.9], [2.07, 2.93, 35.9], [-1.52, 5.18, 35.89], [0.99, 5.19, 35.34], [4.21, 3.19, 34.17], [0.74, 1.2, 34.14], [0.99, 5.18, 32.96], [-0.36, 3.03, 32.41], [2.89, 1.46, 32.4], [3.49, 5.2, 32.39]], "largest_force_eV_per_A": 0.027}, "notes_on_the_results": {"warnings": ["TlSe's bare levels, and so the dipole, are those of its partly filled plane, and may be far from a real surface's. So may the line-up, where the crystals hardly bond.", "In r²SCAN's narrower gaps the two crystals' bands overlap, so charge that passes between them may make the offsets too small.", "The comparison with measurements had no search of the whole zone, and took every spin–orbit shift from r²SCAN, so it doesn't test how the edges of TlSe and CrGeTe₃ are found here."]}, "run_times": ["structure search with the learned potential PET-MAD and D3 (72 atoms): 183 s on 16 vCPUs (AMD EPYC).", "r²SCAN+rVV10 potentials and edges of a bulk crystal in our DFT code, 2 runs (8 to 10 atoms): 16 to 18 s each on 16 vCPUs (AMD EPYC, Intel Xeon).", "HSE06 band edges of a bulk crystal in our DFT code, 2 runs (8 to 10 atoms): 10 to 57 s each on 16 vCPUs (AMD EPYC, Intel Xeon).", "r²SCAN+rVV10 relaxation of a slab in our DFT code, 3 runs (32 to 72 atoms): 70 to 3,489 s each on 16 vCPUs (Intel Xeon).", "r²SCAN+rVV10 single point of a slab in our DFT code, 3 runs (32 to 72 atoms): 34 to 509 s each on 16 vCPUs (Intel Xeon).", "HSE06 band edges of TlSe, at listed points and over the zone, in our DFT code (8 atoms): 20 s on 16 vCPUs (AMD EPYC).", "HSE06 band edges of TlSe over the zone, without and with spin–orbit coupling, each started from r²SCAN, in our DFT code (8 atoms): 347 s on 16 vCPUs (Intel Xeon).", "HSE06 band edges of CrGeTe₃, at listed points and over the zone, in our DFT code (10 atoms): 70 s on 16 vCPUs (AMD EPYC).", "HSE06 band edges of CrGeTe₃ over the zone, without and with spin–orbit coupling, each started from r²SCAN, in our DFT code (10 atoms): 4,321 s on 16 vCPUs (Intel Xeon)."]}